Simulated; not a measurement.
{"formula": "Cu2ZnF8", "space_group": "P4/mcc", "property": "Bader charges", "method": {"name": "r²SCAN, with Bader's analysis of the density", "program": "our DFT code", "known_error": "In our tests on over 100 crystals, our DFT code's and VASP's mean charges of an element differed by 0.01 e in the median, and by about 0.3 e at most, in perchlorates, where our DFT code's match a calculation with all the electrons."}, "notes": ["A Bader charge is not an oxidation state: in a salt it's usually smaller, and in an alloy it also counts how the atoms share the space.", "Our own script averages the atoms' charges, and gives any maximum of the density on a bond between two like atoms of a non-metal or metalloid to those atoms.", "The remaining notes are on the crystal's structure and ground state.", "In our tests on oxides and fluorides of Cu or Ag that is beyond divalent, the gap in r²SCAN was typically 45 to 65% narrower than HSE06's, which may itself be too wide."], "values": {"mean_charges_e": {"Cu": 1.6, "Zn": 1.59, "F": -0.6}, "mean_basin_volumes_Å3": {"Zn": 8.3, "Cu": 8.8, "F": 12.6}}, "structure": {"cell": {"a": 5.22, "c": 9.495}, "sites": [["Zn", "2a", 0, 0, 0.25], ["Cu", "4e", 0, 0.5, 0], ["F", "16n", 0.1532, 0.3113, 0.1286]], "relaxed_in": "r²SCAN", "starting_structure": "a guess, made by putting other elements into a known structure and scaling its cell"}, "ground_state": {"method": "r²SCAN", "program": "our DFT code", "energy_above_hull_meV_per_atom": 125, "magnetic_order": "none"}, "notes_on_the_results": {"notes": ["The remaining notes are on the crystal's structure and ground state.", "Another structure of this formula, one built by analogy with a form of ZnAu₂F₈, in space group P2_1/c, lies 31 meV per atom below the crystal."]}, "run_times": {"this_property": ["Our DFT code, r²SCAN single point with Bader charges (22 atoms, 150 k-points): 22 s on 4 vCPUs (AMD EPYC)."]}}